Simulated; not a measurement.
{"material": "amorphous Si₈₂Ta₁₈ oxynitride with 36% N", "family": "silicate, aluminate and oxynitride glasses", "design": {"Al": 0, "Mg": 0, "Sr": 0, "La": 0, "Y": 0, "Sc": 0, "Ta": 18, "Ti": 0, "nitrogen": 36}, "nominal_atomic_percent": {"Si": 29.59, "Ta": 6.5, "O": 40.91, "N": 23.01}, "method": "One small cell of this glass, which a learned potential quenched from the melt. r²SCAN in the DFT code relaxed the atoms without spin, in a cell whose volume the potential had set, and HSE06 was run on the result. A gap lies between a cell's highest filled and lowest empty levels at Γ, so tail and defect states count. The formation energy is from the elements' crystals and O₂ and N₂ molecules, with no correction. The quench is many orders of magnitude faster than any real melt's, and the glass has no hydrogen or pores, so a deposited film may be denser or lighter. This composition may crystallise, unmix or lose nitrogen when it is really melted.", "check_against_measurements": "None of these values has been checked against measurements.", "atoms_in_the_cell": {"N": 18, "O": 34, "Si": 23, "Ta": 6}, "shows_crystalline_order": false, "formation_energy_ev_per_atom": -2.164, "r2scan_gap_ev": 2.454, "hse06_gap_ev": 3.352, "relaxation": {"converged": true, "steps": 8, "energy_change_ev": -0.218, "largest_force_left_ev_per_angstrom": 0.013}, "structure_from_the_learned_potential": {"cubic_cell_side_angstrom": 10.311, "positions_angstrom": {"N": [[0.2, 6.684, 0.072], [9.324, 8.275, 5.898], [5.887, 1.031, 7.934], [2.115, 8.355, 9.45], [8.725, 5.087, 9.586], [5.29, 6.569, 0.557], [3.044, 3.441, 1.592], [4.135, 8.832, 7.188], [1.12, 3.498, 4.117], [0.001, 5.01, 2.295], [5.157, 0.458, 5.713], [8.022, 0.009, 6.345], [3.449, 5.196, 8.296], [7.751, 7.832, 0.376], [5.817, 9.358, 1.788], [5.11, 1.474, 0.236], [8.608, 4.348, 4.45], [5.152, 5.539, 3.288]], "O": [[3.607, 4.297, 5.029], [10.138, 6.284, 7.54], [7.05, 2.385, 5.627], [8.99, 8.933, 8.556], [3.179, 1.873, 4.582], [5.827, 7.043, 8.066], [6.326, 4.416, 8.281], [7.397, 0.107, 10.005], [2.968, 2.755, 9.267], [4.445, 6.611, 5.764], [8.143, 6.811, 2.882], [5.012, 9.053, 9.914], [3.054, 0.604, 7.83], [0.76, 0.222, 2.783], [4.974, 4.106, 0.221], [1.604, 7.813, 6.463], [5.595, 1.021, 3.306], [0.529, 10.182, 7.308], [7.458, 9.291, 3.889], [3.128, 0.127, 1.266], [7.501, 4.667, 1.634], [9.718, 9.84, 0.65], [6.36, 4.831, 5.409], [1.704, 8.341, 1.907], [3.257, 9.844, 3.715], [6.542, 8.008, 5.827], [10.295, 2.126, 1.39], [0.383, 6.048, 4.943], [2.637, 6.249, 1.091], [2.067, 3.248, 6.768], [0.944, 4.364, 8.899], [8.211, 0.778, 2.378], [8.486, 3.891, 7.17], [7.605, 2.55, 9.421]], "Si": [[6.046, 8.12, 0.574], [7.699, 3.831, 5.779], [7.831, 3.976, 8.688], [7.807, 8.876, 5.386], [9.38, 9.561, 7.113], [4.67, 10.194, 0.753], [10.225, 4.787, 4.05], [10.261, 5.639, 8.998], [8.498, 9.235, 10.047], [4.287, 0.71, 4.296], [6.65, 1.017, 6.386], [2.441, 3.188, 5.191], [4.806, 5.308, 4.948], [3.958, 2.775, 0.237], [4.506, 0.181, 7.285], [5.222, 7.681, 6.697], [2.373, 3.906, 8.247], [1.671, 7.487, 0.492], [2.193, 9.773, 2.456], [0.195, 7.08, 6.176], [9.765, 0.634, 1.84], [6.505, 1.349, 9.479], [6.806, 10.293, 2.818]], "Ta": [[1.127, 3.453, 2.132], [5.076, 5.605, 9.02], [8.831, 6.151, 0.98], [4.174, 5.337, 1.589], [7.209, 5.313, 3.315], [2.199, 9.109, 7.785]]}}, "structure_relaxed_by_dft": {"cubic_cell_side_angstrom": 10.311, "positions_angstrom": {"N": [[0.183, 6.684, 0.089], [9.31, 8.243, 5.928], [5.873, 1.043, 7.943], [2.076, 8.346, 9.449], [8.735, 5.06, 9.589], [5.291, 6.569, 0.539], [3.009, 3.488, 1.564], [4.15, 8.826, 7.197], [1.124, 3.499, 4.13], [10.307, 4.99, 2.311], [5.162, 0.452, 5.713], [7.989, 10.272, 6.396], [3.491, 5.204, 8.282], [7.738, 7.836, 0.39], [5.82, 9.371, 1.823], [5.115, 1.487, 0.252], [8.61, 4.351, 4.454], [5.174, 5.524, 3.256]], "O": [[3.612, 4.29, 5.03], [10.177, 6.256, 7.544], [7.082, 2.368, 5.656], [9.001, 8.908, 8.579], [3.184, 1.863, 4.6], [5.878, 7.004, 7.98], [6.305, 4.326, 8.276], [7.372, 0.09, 9.996], [3.014, 2.766, 9.256], [4.416, 6.597, 5.738], [8.139, 6.751, 2.85], [4.972, 9.049, 9.955], [3.038, 0.608, 7.791], [0.776, 0.325, 2.759], [4.956, 4.131, 0.209], [1.612, 7.815, 6.458], [5.603, 1.057, 3.312], [0.526, 10.154, 7.305], [7.537, 9.333, 3.887], [3.126, 0.142, 1.267], [7.545, 4.59, 1.63], [9.708, 9.86, 0.652], [6.352, 4.8, 5.36], [1.633, 8.398, 1.919], [3.255, 9.855, 3.709], [6.508, 7.989, 5.735], [10.253, 2.174, 1.346], [0.383, 6.039, 4.945], [2.608, 6.304, 1.168], [2.064, 3.26, 6.778], [0.998, 4.377, 8.971], [8.2, 0.824, 2.354], [8.486, 3.916, 7.181], [7.635, 2.519, 9.426]], "Si": [[6.027, 8.13, 0.599], [7.69, 3.834, 5.778], [7.821, 3.944, 8.689], [7.811, 8.868, 5.394], [9.372, 9.538, 7.13], [4.676, 10.213, 0.785], [10.229, 4.785, 4.057], [10.272, 5.627, 9.009], [8.493, 9.238, 10.052], [4.299, 0.708, 4.299], [6.646, 1.006, 6.404], [2.461, 3.178, 5.204], [4.805, 5.307, 4.912], [3.956, 2.792, 0.254], [4.501, 0.172, 7.29], [5.209, 7.674, 6.655], [2.404, 3.914, 8.256], [1.657, 7.523, 0.519], [2.181, 9.816, 2.461], [0.211, 7.076, 6.181], [9.75, 0.68, 1.814], [6.497, 1.344, 9.48], [6.817, 0.008, 2.835]], "Ta": [[1.12, 3.433, 2.148], [5.117, 5.608, 8.981], [8.832, 6.144, 0.968], [4.163, 5.376, 1.573], [7.218, 5.252, 3.285], [2.184, 9.111, 7.776]]}}, "run_times": ["a learned potential's quench at 7 K/ps in LAMMPS, 4 melts to a run, 4 runs (399 to 402 atoms): 4,605 to 4,665 s each on 4 vCPUs (AMD EPYC).", "a learned potential's quench of 6 small cells in LAMMPS (83 atoms): 252 s on 4 vCPUs (AMD EPYC).", "r²SCAN relaxation, 6 runs (75 to 83 atoms): 20 to 78 s each on 16 vCPUs (AMD EPYC, Intel Xeon).", "r²SCAN single point, 6 runs (75 to 83 atoms): 5 to 12 s each on 16 vCPUs (AMD EPYC, Intel Xeon).", "HSE06 single point, 6 runs (75 to 83 atoms): 13 to 39 s each on 16 vCPUs (AMD EPYC, Intel Xeon)."]}